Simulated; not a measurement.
{"formula": "LaSCl", "space_group": "P2_1/c", "property": "orbital make-up of the electronic states", "method": {"name": "r²SCAN+rVV10, with Löwdin's projections of the states", "program": "our DFT code", "known_error": "In our tests on 61 crystals, our DFT code and VASP agreed within 0.05 eV on a centre and 1 point on a share nine times in ten, but another choice of orbitals often changes a share by 10 to 60% of itself, and typically moves a centre by 0.1 eV, or by 0.3 for an early metal's d and 0.7 for a metal's p."}, "notes": ["Our DFT code projects the states on free atoms' orbitals, made orthogonal by Löwdin's method, and our own script averages over energy, so counts and shares are approximate.", "A shell's centre is the mean energy of the middle 80% of its filled states, over all its element's atoms, and its marks are the means around their 10% and 90% points. Its count includes its share of the bonds, so a formally empty shell has one too.", "Energies are from the valence-band top, and states are counted down to −12 eV, or −17 for La 5d, S 3p and Cl 3p. A shell may have gaps between its marks, so its centre is a mean and needn't be a level. Weight in a distant band can pull a mark far out, and the centre too.", "The shares of the highest filled and the lowest empty state are means over any states that are degenerate with them. Those within 0.3 eV can differ, since a flatter band nearby can outweigh that state.", "The rest of the states lies in shells that aren't named, such as most elements' outer s, or in no orbital, as between the atoms. Most metals' empty p shells aren't projected on, so their neighbours' counts and shares take in part of that weight.", "The d shell of La is wide enough to take in part of the neighbours' states, so its weight in the filled states can be too high.", "The f shell of La is empty in the free atom, so its count is mixed in from other states, and its weight in the filled states depends much on the projection.", "r²SCAN puts the empty f levels of La too low, so their share of the lowest empty states can be too high.", "The remaining notes are on the crystal's structure and ground state.", "The gap in r²SCAN+rVV10 is typically 20 to 30% too narrow, by our tests."], "structure": {"cell": {"a": 7.045, "b": 6.966, "c": 7.129, "beta": 101.69}, "sites": [["La", "4e", 0.1923, 0.0402, 0.2919], ["S", "4e", 0.0546, 0.7471, 0.5122], ["Cl", "4e", 0.4493, 0.191, 0.6438]], "relaxed_in": "r²SCAN+rVV10", "starting_structure": "a guess, made by putting other elements into another crystal's structure, and relaxing or resizing it with learned potentials"}, "values": {"filled_shells": {"La 5d": {"electrons_per_atom": 1.7, "centre_eV": null, "lower_mark_eV": null, "upper_mark_eV": -0.8}, "La 4f": {"electrons_per_atom": 0.2, "centre_eV": -1.27, "lower_mark_eV": -4.0, "upper_mark_eV": -0.2}, "S 3p": {"electrons_per_atom": 4.7, "centre_eV": -1.21, "lower_mark_eV": -2.5, "upper_mark_eV": -0.3}, "Cl 3p": {"electrons_per_atom": 5.5, "centre_eV": -2.8, "lower_mark_eV": -3.6, "upper_mark_eV": -1.7}}, "shares_within_0.3_eV_of_the_valence_band_top_percent": {"S 3p": 83, "La 5d": 7, "La 4f": 4, "Cl 3p": 3, "the rest": 3}, "shares_within_0.3_eV_of_the_conduction_band_bottom_percent": {"La 5d": 56, "La 4f": 34, "S 3p": 3, "Cl 3p": 1, "the rest": 6}, "shares_of_the_highest_filled_state_percent": {"S 3p": 85, "La 5d": 7, "La 4f": 5, "Cl 3p": 2, "the rest": 2}, "shares_of_the_lowest_empty_state_percent": {"La 5d": 64, "La 4f": 27, "S 3p": 2, "Cl 3p": 1, "the rest": 6}}, "ground_state": {"method": "r²SCAN+rVV10", "program": "our DFT code", "energy_above_hull_meV_per_atom": 11, "magnetic_order": "none"}, "notes_on_the_results": {"notes": ["Part of La 5d lies far down, among the s bands, which pull its lower mark down to −12.0 eV, and can pull its centre too, which comes out at −3.21 eV, so neither is given as a value."]}, "run_times": {"this_property": ["Our DFT code, r²SCAN+rVV10 single point with density of states (12 atoms, 4×4×4 k-mesh, 8×8×8 k-mesh for the density of states): 38 s on 16 vCPUs (Intel Xeon)."]}}